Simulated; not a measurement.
{"series": "Slip in B2 CoAl", "what_changes": "the fault or slip", "about": "These values are gathered from the members' own records, and the series may have further members that aren't given here. A pair of members is compared in the methods that have both. The methods disagree on it if two put it in opposite orders, each by more than any stated margin, and it's otherwise too close to tell if one is within that margin. Signs are counted likewise. A percentage is null where the mean size is within the margin. Agreement between methods doesn't show that they're right.", "quantities": [{"quantity": "the highest energy on the straight path, in mJ/m²", "methods_and_checks": ["r²SCAN relaxed a member in the DFT code, with plane waves and PAW, and any other functional is a single point on that structure, scaled to its own volume but for HSE06 and TASK. The energy of slip hasn't been checked against measurements."], "members": [{"member": "slip by 1/2[1 -1 1] on (1 1 0)", "r2SCAN": 1637.0, "PBEsol": 1424.0, "RPBE": 1276.0, "LDA": 1486.0}, {"member": "slip by 1/2[1 1 -1] on (1 1 2)", "r2SCAN": 1667.0, "PBEsol": 1433.0, "RPBE": 1281.0, "LDA": 1488.0}, {"member": "slip by [0 0 1] on (1 0 0)", "r2SCAN": 2517.0, "PBEsol": 2276.0, "RPBE": 1996.0, "LDA": 2337.0}, {"member": "slip by [0 0 1] on (1 1 0)", "r2SCAN": 2238.0, "PBEsol": 1990.0, "RPBE": 1768.0, "LDA": 2041.0}], "agreement": {"margin": 5.0, "all methods": {"on_each_member's_sign": {"agree": 4, "disagree": 0}, "on_each_pair's_order": {"agree": 5, "disagree": 0, "too_close_to_tell": 1}}, "PBEsol against r2SCAN": {"on_each_member's_sign": {"agree": 4, "disagree": 0}, "on_each_pair's_order": {"agree": 6, "disagree": 0}, "mean_difference": -234.0, "mean_absolute_difference_as_percent_of_the_mean_size": 11.6, "mean_absolute_difference_in_changes_between_members_as_percent_of_their_mean_size": 3.5}, "RPBE against r2SCAN": {"on_each_member's_sign": {"agree": 4, "disagree": 0}, "on_each_pair's_order": {"agree": 5, "disagree": 0, "too_close_to_tell": 1}, "mean_difference": -434.0, "mean_absolute_difference_as_percent_of_the_mean_size": 21.6, "mean_absolute_difference_in_changes_between_members_as_percent_of_their_mean_size": 17.6}, "LDA against r2SCAN": {"on_each_member's_sign": {"agree": 4, "disagree": 0}, "on_each_pair's_order": {"agree": 5, "disagree": 0, "too_close_to_tell": 1}, "mean_difference": -177.0, "mean_absolute_difference_as_percent_of_the_mean_size": 8.8, "mean_absolute_difference_in_changes_between_members_as_percent_of_their_mean_size": 4.3}}}]}